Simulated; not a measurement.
{"material": "Fm-3m ScB₁₂(111) on P6₃/mmc MoSe₂(0001)", "family": "metals on semiconductors and insulators", "design": {"substrate": "MoSe2", "film": "ScB12", "fit": 1}, "method": "One abrupt interface between two stoichiometric slabs in vacuum, at 0 K, with the film strained to the substrate. Indices are on the axes of each space group's standard setting. Each crystal was relaxed beforehand in r²SCAN+rVV10 in VASP. The learned potential PET-MAD ranked its faces and endings, and with D3 chose the arrangement, and but for magnetic metals and some other magnets set the film's thinning and inner displacements and each slab's far face, which DFT holds as they are. r²SCAN+rVV10 in our DFT code (PAW, 480 eV, dipole correction) relaxed up to 6 Å on each side of the interface, and the same atoms of each slab alone, for up to three pairs of endings. The values are those of the pair with the highest work of separation less the cost of its two cuts, which is the potential's less what the bare slabs gain in DFT. Band edges are those of the unstrained bulk crystals in HSE06, plus any spin–orbit shift from r²SCAN in VASP, lined up by the atoms' potentials in each slab's middle, and followed to the interface along any field there.", "check_against_measurements": {"summary": "The barriers were compared with published measurements on 249 pairs, whatever face was measured and with a pair's two barriers related by its measured gap, and were 0.45 eV off for electrons and 0.53 for holes (root mean square), with the largest misses on wide gaps. Their differences between two substrates under one metal beat predicting none, though for electrons only narrowly without the gaps of over 5 eV, but those between two metals on one substrate didn't: they were 0.44 eV off against 0.38, though 70% of those measured at 0.2 eV or more had the right sign. The works were compared with those of 62 pairs, mostly from liquid drops on ceramics or glass and then raised by 28% (the median by which the solid metals' calculated surface energies exceed their liquids' measured surface tensions), and were 0.76 J/m² too high on average, most of all on nitrides, SiC and diamond, and their differences were worse than predicting none (1.04 against 0.54 J/m²). The dipole is unchecked. Where two metals' barriers were calculated to differ by 0.65 eV or more, the measured difference was typically a third of that, so a ranking of metals is the calculation's, and may not hold in real contacts. The 25 electron barriers that were calculated at 0.6 eV or less, with 1.5 eV or more for holes, were 0.5 eV too low on average. About a fifth of the library was added after this comparison: most of its magnets, ordered alloys and semimetals, every crystal of over 24 atoms, and those with Pr, Nd or a noble gas. Eleven electron barriers with those metals, seven of them Cr's, were then 0.77 eV off, or 0.43 without Cr on BN, which was 2.2 eV too low. Three more were stopped unfinished.", "properties": {"electron barrier": {"bar": "missed, with an error in a change of substrate of 0.63 eV, against a bar of 0.40 and 1.31 for predicting no change", "least_change_taken_as_resolved": "0.65 eV"}, "hole barrier": {"bar": "missed, with an error in a change of substrate of 0.80 eV, against a bar of 0.40 and 1.71 for predicting no change", "least_change_taken_as_resolved": "0.8 eV"}}, "failed": {"a barrier's change between two metals on one substrate": "an error of 0.44 eV, against a bar of 0.40 and 0.38 for predicting no change", "work of separation": "an error in a change of 1.04 J/m², against a bar of 0.45 and 0.54 for predicting no change"}}, "known_limit": "Against measurements of liquid metals on crystals with a gap, this method's works of separation did worse than predicting no change. They are those of ideal, clean faces, and can be many times the measured ones, above all on diamond, SiC and nitrides.", "warnings": ["Nothing tests how far the two crystals would react in time, or whether this interface could be grown. Other faces, endings or oxygen contents can give very different values."], "caution": "Some of these results are doubtful; see the notes after them.", "substrate": {"formula": "MoSe2", "space_group": "P6_3/mmc", "lattice_lengths_A": [3.31, 3.31, 13.126], "face": "(0001)", "cells_in_the_ending": 1, "outer_planes_before_relaxing": "Se, Mo at 1.7 Å", "on_the_relaxed_bare_face": "each element's outermost atom lies at a depth of 0.0 Å for Se and 1.7 Å for Mo", "hse06_gap_eV": 1.4, "r2scan_rvv10_gap_without_spin_orbit_coupling_eV": 1.0, "spin_orbit_coupling_included": true, "bare_ionisation_energy_eV": 5.4, "bare_electron_affinity_eV": 4.0}, "film": {"formula": "ScB12", "space_group": "Fm-3m", "lattice_lengths_A": [7.398, 7.398, 7.398], "face": "(111)", "cells_in_the_ending": 1, "outer_planes_before_relaxing": "B₃, Sc at 0.7 Å, B₃ at 1.4 Å, B₆ at 2.8 Å", "on_the_relaxed_bare_face": "each element's outermost atom lies at a depth of 0.0 Å for B and 0.5 Å for Sc", "note": "The lattice lengths are the unstrained crystal's, and the bare levels the strained film's.", "bare_work_function_eV": 4.92}, "fit": "3 cells of ScB₁₂(111) on 7 of MoSe₂(0001), with [1-21] along [5-4-10], in 66.4 Å² and 201 atoms; the film is strained by −3.4% and −3.4% in the plane and +0.4% along its normal", "values": {"electron_barrier_eV": 0.67, "hole_barrier_eV": 0.74, "work_of_separation_J_per_m2": 0.57, "shortest_distance_across_A": 2.08, "interface_dipole_eV": 0.26}, "standard_errors": {}, "definitions": {"electron_barrier_eV": "The substrate's conduction edge less the Fermi level.", "hole_barrier_eV": "The Fermi level less the substrate's valence edge.", "work_of_separation_J_per_m2": "The energy to part the interface into two relaxed slabs, with the film still strained.", "shortest_distance_across_A": "The shortest distance between an atom of the substrate and one of the film.", "interface_dipole_eV": "How far joining raises the film's levels against the substrate's, from where a common vacuum level puts them."}, "search": ["the learned potential PET-MAD, with D3's dispersion, relaxed 32 placings of 2 pairs of endings, and has a work of separation of 0.82 J/m² for this one", "MoSe₂ ends, before relaxing and in one cell of its face, in Se, Mo at 1.7 Å", "ScB₁₂ ends, before relaxing and in one cell of its face, in B₃, Sc at 0.7 Å, B₃ at 1.4 Å, B₆ at 2.8 Å"], "other_endings": ["in the same DFT with ScB₁₂ ending in B₆, B₃ at 1.4 Å, Sc at 2.1 Å, B₃ at 2.8 Å, which ranks 0.25 J/m² behind: electron barrier 1.22 eV, hole barrier 0.18 eV, dipole +0.72 eV and work of separation 0.41 J/m², with a bare work function of 5.94 eV for ScB₁₂ and B–Se nearest across (its joined cell's furthest atom, of B, moved 0.56 Å; less sure, for charge in r²SCAN's own bands)"], "bonding": "shortest distance across 2.08 Å (B–Se, the film's atom first); contacts within 1.17 times their covalent radii and 0.7 Å of both atoms' shortest: B–Se 13.6 per nm² at 2.08–2.32 Å", "structure": {"cell_A": [[-1.655, 8.6, 0.0], [-6.62, -5.733, 0.0], [0.0, 0.0, 50.4]], "symbols": "Se Mo Se Se Mo Se Se Mo Se Se Mo Se Se Mo Se Se Mo Se Se Mo Se Se Mo Se Se Mo Se Se Mo Se Se Mo Se Se Mo Se Se Mo Se Se Mo Se Se Mo Se Se Mo Se Se Mo Se Se Mo Se Se Mo Se Se Mo Se Se Mo Se Se Mo Se Se Mo Se Se Mo Se Se Mo Se Se Mo Se Se Mo Se Se Mo Se B B B B B B B B B Sc B B B B B B B B B B B B Sc B B B B B B B B B B B B Sc B B B B B B B B B B B B Sc B B B B B B B B B B B B Sc B B B B B B B B B B B B Sc B B B B B B B B B B B B Sc B B B B B B B B B B B B Sc B B B B B B B B B B B B Sc B B B", "substrate_atoms": 84, "positions_from_the_learned_potential_A": [[-3.31, -1.91, 6.83], [-4.96, -0.96, 8.48], [-3.31, -1.91, 10.13], [-4.96, -0.96, 13.41], [-3.31, -1.91, 15.07], [-4.96, -0.96, 16.73], [-3.31, -1.91, 19.98], [-4.96, -0.96, 21.64], [-3.31, -1.91, 23.3], [-5.01, -1.0, 26.61], [-3.2, -1.81, 28.2], [-5.03, -1.04, 29.73], [-4.96, 0.96, 6.83], [-6.62, 1.91, 8.48], [-4.96, 0.95, 10.13], [-6.62, 1.91, 13.41], [-4.96, 0.96, 15.07], [-6.62, 1.91, 16.73], [-4.96, 0.96, 19.98], [-6.62, 1.91, 21.64], [-4.96, 0.96, 23.3], [-6.62, 1.8, 26.51], [-5.0, 0.95, 28.22], [-6.62, 1.73, 29.96], [-1.65, 0.96, 6.83], [-3.31, 1.91, 8.48], [-1.65, 0.95, 10.13], [-3.31, 1.91, 13.41], [-1.66, 0.96, 15.07], [-3.31, 1.91, 16.73], [-1.66, 0.96, 19.98], [-3.31, 1.91, 21.64], [-1.66, 0.96, 23.3], [-3.33, 1.9, 26.61], [-1.68, 0.93, 28.22], [-3.33, 1.86, 30.66], [-3.31, 3.82, 6.83], [-4.96, 4.78, 8.48], [-3.31, 3.82, 10.13], [-4.96, 4.78, 13.41], [-3.31, 3.82, 15.07], [-4.96, 4.78, 16.73], [-3.31, 3.82, 19.98], [-4.96, 4.78, 21.64], [-3.31, 3.82, 23.3], [-5.0, 4.8, 26.59], [-3.32, 3.83, 28.2], [-5.02, 4.81, 29.73], [-6.62, 3.82, 6.83], [-6.62, -3.82, 8.48], [-6.62, 3.82, 10.13], [-6.62, -3.82, 13.41], [-6.62, 3.82, 15.07], [-6.62, -3.82, 16.73], [-6.62, 3.82, 19.98], [-6.62, -3.82, 21.64], [-6.62, 3.82, 23.3], [-6.61, -3.85, 26.61], [-6.6, 3.63, 28.2], [-6.57, -3.85, 29.74], [-6.62, -1.91, 6.83], [-1.65, 4.78, 8.48], [-6.62, -1.91, 10.13], [-1.66, 4.78, 13.41], [-6.62, -1.91, 15.07], [-1.66, 4.78, 16.73], [-6.62, -1.91, 19.98], [-1.66, 4.78, 21.64], [-6.62, -1.91, 23.3], [-1.76, 4.79, 26.49], [-6.84, -1.88, 28.2], [-1.84, 4.82, 29.96], [-1.65, 6.69, 6.83], [-1.65, -0.96, 8.48], [-1.65, 6.69, 10.13], [-1.66, -0.96, 13.41], [-1.66, 6.69, 15.07], [-1.66, -0.96, 16.73], [-1.66, 6.69, 19.98], [-1.66, -0.96, 21.64], [-1.66, 6.69, 23.3], [-1.61, -0.91, 26.52], [-1.68, 6.66, 28.22], [-1.54, -0.88, 29.96], [-1.98, 0.99, 43.14], [-3.63, 0.56, 43.18], [-1.37, 2.49, 43.56], [-2.47, 3.79, 43.57], [-4.73, 1.85, 43.23], [-4.05, 3.39, 43.18], [-6.28, -0.66, 41.74], [-5.76, 0.98, 41.9], [-4.59, -0.43, 41.9], [-3.34, 1.87, 41.02], [-7.01, -1.29, 40.4], [-5.91, 1.85, 40.45], [-3.74, -0.69, 40.45], [-2.81, 3.46, 38.98], [-4.41, 3.14, 38.98], [-3.9, 0.3, 38.99], [-4.97, 1.53, 38.98], [-7.18, -0.34, 38.98], [-6.65, 1.21, 38.98], [-1.89, 3.13, 37.53], [-2.97, -0.02, 37.53], [-5.15, 2.5, 37.54], [-5.54, -0.04, 36.84], [-2.52, 2.43, 36.2], [-3.26, 0.88, 36.2], [-4.23, 2.29, 36.2], [-5.02, 1.49, 34.91], [-6.63, 1.08, 34.87], [-6.19, -1.66, 34.46], [-7.35, -0.43, 34.4], [-4.52, -1.29, 34.67], [-3.87, 0.22, 34.75], [-4.14, 1.3, 33.46], [-3.43, 2.85, 33.46], [-2.45, 1.46, 33.46], [-5.86, 2.88, 32.71], [-4.66, 0.83, 31.99], [-5.3, -0.72, 31.74], [-6.31, 0.69, 31.83], [-5.29, 4.81, 43.14], [-5.28, -4.22, 43.18], [-3.02, -2.29, 43.56], [-4.12, -0.98, 43.57], [-6.38, -2.93, 43.23], [-5.71, -1.39, 43.18], [-1.31, 0.3, 41.74], [-0.8, 1.93, 41.9], [-6.24, -5.2, 41.9], [-5.0, -2.91, 41.02], [-2.04, -0.34, 40.4], [-0.94, 2.8, 40.45], [-7.05, 3.13, 40.45], [-4.46, -1.32, 38.98], [-6.07, -1.63, 38.98], [-5.55, -4.48, 38.99], [-6.63, -3.25, 38.98], [-2.22, 0.62, 38.98], [-1.69, 2.17, 38.98], [-3.54, -1.65, 37.53], [-6.28, 3.8, 37.53], [-6.81, -2.28, 37.54], [-0.58, 0.91, 36.84], [-4.16, -2.33, 36.06], [-4.91, -3.91, 36.06], [-5.9, -2.48, 36.06], [-6.63, -3.31, 34.67], [-1.65, 2.23, 34.75], [-1.01, -0.59, 34.87], [-2.17, 0.6, 34.91], [-7.61, 2.41, 34.4], [-5.48, -4.57, 34.47], [-5.79, -3.55, 33.04], [-5.15, -1.89, 33.03], [-4.03, -3.27, 33.03], [-1.2, 3.55, 32.72], [-6.73, -4.26, 31.75], [-0.82, -0.12, 31.82], [-1.77, 1.24, 31.99], [-6.95, 0.03, 43.14], [-1.97, 5.34, 43.18], [-6.33, 1.54, 43.56], [-7.43, 2.84, 43.57], [-3.07, 6.63, 43.23], [-0.74, -0.43, 43.18], [-4.62, 4.12, 41.74], [-4.11, 5.75, 41.9], [-2.93, 4.35, 41.9], [-1.69, 6.65, 41.02], [-5.35, 3.49, 40.4], [-2.6, -1.98, 40.45], [-2.08, 4.08, 40.45], [-7.77, 2.51, 38.98], [-1.1, -0.68, 38.98], [-2.24, 5.08, 38.99], [-3.32, 6.31, 38.98], [-5.52, 4.44, 38.98], [-3.34, -2.61, 38.98], [-6.85, 2.17, 37.53], [-1.32, 4.76, 37.53], [-1.84, -1.33, 37.54], [-3.89, 4.74, 36.84], [-7.69, 1.7, 36.08], [-1.31, 5.72, 36.08], [-2.67, 6.79, 36.08], [-3.32, 6.49, 34.4], [-3.31, -2.49, 34.47], [-4.5, 3.15, 34.74], [-5.48, 4.47, 34.67], [-2.83, 3.52, 34.91], [-2.37, 5.12, 34.86], [-2.17, 5.77, 33.23], [-2.2, 7.51, 33.23], [-7.3, 0.93, 33.23], [-2.95, -0.81, 32.72], [-2.87, 5.04, 31.82], [-3.57, 3.53, 31.98], [-4.6, 4.86, 31.74]], "relaxed_positions_A": [[-3.31, -1.91, 6.83], [-4.96, -0.96, 8.48], [-3.31, -1.91, 10.13], [-4.96, -0.96, 13.41], [-3.31, -1.91, 15.07], [-4.96, -0.96, 16.73], [-3.31, -1.91, 19.98], [-4.96, -0.96, 21.64], [-3.31, -1.91, 23.3], [-5.01, -0.99, 26.51], [-3.29, -1.85, 28.13], [-5.03, -1.04, 29.76], [-4.96, 0.96, 6.83], [-6.62, 1.91, 8.48], [-4.96, 0.95, 10.13], [-6.62, 1.91, 13.41], [-4.96, 0.96, 15.07], [-6.62, 1.91, 16.73], [-4.96, 0.96, 19.98], [-6.62, 1.91, 21.64], [-4.96, 0.96, 23.3], [-6.62, 1.82, 26.52], [-4.98, 0.89, 28.21], [-6.62, 1.77, 29.91], [-1.65, 0.96, 6.83], [-3.31, 1.91, 8.48], [-1.65, 0.95, 10.13], [-3.31, 1.91, 13.41], [-1.66, 0.96, 15.07], [-3.31, 1.91, 16.73], [-1.66, 0.96, 19.98], [-3.31, 1.91, 21.64], [-1.66, 0.96, 23.3], [-3.32, 1.88, 26.6], [-1.62, 0.93, 28.17], [-3.35, 1.9, 30.54], [-3.31, 3.82, 6.83], [-4.96, 4.78, 8.48], [-3.31, 3.82, 10.13], [-4.96, 4.78, 13.41], [-3.31, 3.82, 15.07], [-4.96, 4.78, 16.73], [-3.31, 3.82, 19.98], [-4.96, 4.78, 21.64], [-3.31, 3.82, 23.3], [-4.95, 4.77, 26.53], [-3.33, 3.79, 28.22], [-5.0, 4.82, 29.75], [-6.62, 3.82, 6.83], [-6.62, -3.82, 8.48], [-6.62, 3.82, 10.13], [-6.62, -3.82, 13.41], [-6.62, 3.82, 15.07], [-6.62, -3.82, 16.73], [-6.62, 3.82, 19.98], [-6.62, -3.82, 21.64], [-6.62, 3.82, 23.3], [-6.59, -3.88, 26.5], [-6.58, 3.72, 28.13], [-6.57, -3.87, 29.75], [-6.62, -1.91, 6.83], [-1.65, 4.78, 8.48], [-6.62, -1.91, 10.13], [-1.66, 4.78, 13.41], [-6.62, -1.91, 15.07], [-1.66, 4.78, 16.73], [-6.62, -1.91, 19.98], [-1.66, 4.78, 21.64], [-6.62, -1.91, 23.3], [-1.72, 4.75, 26.52], [-6.71, -1.97, 28.12], [-1.77, 4.79, 29.93], [-1.65, 6.69, 6.83], [-1.65, -0.96, 8.48], [-1.65, 6.69, 10.13], [-1.66, -0.96, 13.41], [-1.66, 6.69, 15.07], [-1.66, -0.96, 16.73], [-1.66, 6.69, 19.98], [-1.66, -0.96, 21.64], [-1.66, 6.69, 23.3], [-1.63, -0.96, 26.5], [-1.68, 6.65, 28.19], [-1.59, -0.9, 29.9], [-1.98, 1.01, 43.16], [-3.63, 0.58, 43.2], [-1.37, 2.51, 43.58], [-2.47, 3.81, 43.59], [-4.73, 1.87, 43.25], [-4.05, 3.41, 43.2], [-6.27, -0.64, 41.76], [-5.76, 0.99, 41.92], [-4.58, -0.41, 41.92], [-3.34, 1.89, 41.04], [-7.01, -1.27, 40.42], [-5.91, 1.86, 40.47], [-3.74, -0.67, 40.47], [-2.81, 3.48, 39.0], [-4.41, 3.16, 39.0], [-3.9, 0.32, 39.01], [-4.97, 1.55, 39.0], [-7.18, -0.32, 39.0], [-6.65, 1.23, 39.0], [-1.89, 3.15, 37.55], [-2.97, 0.0, 37.55], [-5.15, 2.51, 37.56], [-5.54, -0.02, 36.86], [-2.54, 2.48, 36.21], [-3.22, 0.9, 36.21], [-4.25, 2.28, 36.22], [-5.02, 1.5, 34.89], [-6.62, 1.1, 34.87], [-6.19, -1.64, 34.5], [-7.35, -0.42, 34.43], [-4.51, -1.26, 34.68], [-3.85, 0.24, 34.74], [-4.13, 1.31, 33.44], [-3.44, 2.87, 33.44], [-2.44, 1.49, 33.44], [-5.88, 2.88, 32.67], [-4.66, 0.81, 31.97], [-5.31, -0.75, 31.8], [-6.3, 0.64, 31.9], [-5.29, 4.83, 43.16], [-5.28, -4.2, 43.2], [-3.02, -2.27, 43.58], [-4.12, -0.97, 43.59], [-6.38, -2.91, 43.25], [-5.71, -1.37, 43.2], [-1.31, 0.32, 41.76], [-0.8, 1.95, 41.92], [-6.24, -5.18, 41.92], [-5.0, -2.89, 41.04], [-2.04, -0.32, 40.42], [-0.94, 2.82, 40.47], [-7.05, 3.15, 40.47], [-4.46, -1.3, 39.0], [-6.06, -1.62, 39.0], [-5.55, -4.46, 39.01], [-6.63, -3.23, 39.0], [-2.21, 0.64, 39.0], [-1.69, 2.18, 39.0], [-3.54, -1.63, 37.55], [-6.28, 3.82, 37.55], [-6.81, -2.26, 37.56], [-0.58, 0.93, 36.86], [-4.16, -2.31, 36.07], [-4.91, -3.9, 36.07], [-5.91, -2.46, 36.08], [-6.63, -3.29, 34.69], [-1.65, 2.26, 34.75], [-1.01, -0.57, 34.87], [-2.15, 0.63, 34.89], [-7.61, 2.43, 34.42], [-5.47, -4.55, 34.48], [-5.78, -3.53, 33.08], [-5.15, -1.89, 33.09], [-4.05, -3.26, 33.08], [-1.19, 3.61, 32.66], [-6.69, -4.24, 31.79], [-0.78, -0.06, 31.89], [-1.74, 1.29, 31.96], [-6.95, 0.05, 43.16], [-1.97, 5.35, 43.2], [-6.33, 1.55, 43.58], [-7.43, 2.86, 43.59], [-3.07, 6.64, 43.25], [-0.74, -0.41, 43.2], [-4.62, 4.14, 41.76], [-4.11, 5.77, 41.92], [-2.93, 4.37, 41.92], [-1.69, 6.67, 41.04], [-5.35, 3.5, 40.42], [-2.6, -1.96, 40.47], [-2.08, 4.1, 40.47], [-7.77, 2.53, 39.0], [-1.1, -0.66, 39.0], [-2.24, 5.1, 39.01], [-3.32, 6.33, 39.0], [-5.52, 4.46, 39.0], [-3.34, -2.59, 39.0], [-6.85, 2.19, 37.55], [-1.32, 4.78, 37.55], [-1.84, -1.31, 37.56], [-3.89, 4.75, 36.86], [-7.67, 1.71, 36.1], [-1.33, 5.73, 36.1], [-2.67, 6.83, 36.1], [-3.33, 6.52, 34.43], [-3.31, -2.48, 34.49], [-4.5, 3.16, 34.76], [-5.47, 4.49, 34.69], [-2.83, 3.54, 34.9], [-2.37, 5.13, 34.87], [-2.19, 5.8, 33.25], [-2.18, 7.54, 33.25], [-7.3, 0.93, 33.25], [-2.92, -0.83, 32.67], [-2.93, 5.08, 31.89], [-3.61, 3.58, 31.97], [-4.63, 4.92, 31.8]], "largest_force_eV_per_A": 0.016}, "notes_on_the_results": {"warnings": ["ScB₁₂ has few states at its Fermi level, which its faces, strain or doping can therefore move, and it's calculated without spin–orbit coupling."]}, "run_times": ["structure search with the learned potential PET-MAD and D3 (201 atoms): 482 s on 16 vCPUs (AMD EPYC).", "r²SCAN+rVV10 potentials and edges of a bulk crystal in our DFT code (6 atoms): 5 s on 16 vCPUs (AMD EPYC).", "HSE06 band edges of a bulk crystal in our DFT code (6 atoms): 9 s on 16 vCPUs (AMD EPYC).", "r²SCAN+rVV10 relaxation of a slab in our DFT code, 5 runs (84 to 201 atoms): 84 to 737 s each on 16 vCPUs (AMD EPYC).", "r²SCAN+rVV10 single point of a slab in our DFT code, 2 runs (201 atoms): 482 to 666 s each on 60 vCPUs (Intel Xeon).", "r²SCAN+rVV10 single point of a slab in our DFT code, 3 runs (84 to 117 atoms): 95 to 282 s each on 16 vCPUs (AMD EPYC, Intel Xeon)."]}